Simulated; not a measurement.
{"formula": "Ca3ScRhO6", "space_group": "R-3c", "property": "lattice thermal conductivity", "of": {"temperature_K": 300}, "method": {"name": "the phonons' Boltzmann equation with three-phonon, four-phonon and isotope scattering, and wave-like tunnelling between branches, on forces from r²SCAN", "program": "The DFT code, phono3py 4.13 and FourPhonon 1.3, with our own scripts for the force constants", "known_error": "In our test of r²SCAN near 300 K on 44 crystals that are bonded in three dimensions, it lay typically 13% above single crystals' measured values and 50% above polycrystals', and one in ten was off by a factor of 2."}, "notes": ["The crystal is taken as perfectly ordered, and any mixing of its elements on one kind of site, as in a solid solution, would usually lower the conductivity, and greatly if their masses differ widely.", "The conductivity is a mean over directions, for the perfect lattice as it is at 0 K, whether or not that survives to this temperature.", "The force constants were fitted to the forces in 64 randomly displaced supercells, with Born charges found by perturbation theory with r²SCAN.", "The strongest bonds set the cubic forces' share, which says little of a loosely held atom.", "The carriers' medians are weighted by the heat that each mode carries, and that of the free path needn't be the product of the other two. These medians follow whichever modes still carry the heat, so more scattering can raise them.", "The carriers' speed along a direction is only its part that way, and the figures that name no direction are of the mean.", "Branches are counted from the lowest at each wavevector.", "The phonons' mesh has 375 wavevectors, and a listed mode's share of the heat is that of all its equivalent wavevectors together. The modes nearest Γ also stand for the longer waves that the mesh misses, so their shares, and those of the lowest frequencies, depend on the mesh.", "Tunnelling between branches is in the conductivity, and is left out of the shares of the heat and of the medians.", "Wavevectors q are in the reciprocal axes of the conventional cell.", "The remaining notes are on the crystal's structure and ground state.", "In our tests on compounds of Rh, Ir, Pd, Pt or Au with oxygen or a halogen, the gap in r²SCAN was typically 30 to 50% narrower than HSE06's, which may itself be too wide."], "structure": {"cell": {"a": 9.237, "c": 10.813}, "sites": [["Ca", "18e", 0.3682, 0, 0.25], ["Sc", "6a", 0, 0, 0.25], ["Rh", "6b", 0, 0, 0], ["O", "36f", 0.0227, 0.1821, 0.382]], "relaxed_in": "r²SCAN", "starting_structure": "a guess, made by putting other elements into another crystal's structure, and relaxing or resizing it with learned potentials"}, "values": {"conductivity_W_per_m_K": 4.9, "conductivity_by_axis_W_per_m_K": {"a": 3.6, "b": 3.6, "c": 7.5}, "isotopically_pure_conductivity_W_per_m_K": 4.9, "conductivity_in_100_nm_grains_W_per_m_K": 4.1, "conductivity_by_axis_within_one_100_nm_grain_W_per_m_K": {"a": 3.1, "b": 3.1, "c": 6.2}, "frequency_below_which_heat_is_carried_in_100_nm_grains_cm-1": {"50%": 108, "90%": 301}, "percent_of_heat_by_the_lowest_three_branches_in_100_nm_grains": 56, "lattice_thermal_diffusivity_mm2_per_s": 1.8, "isochoric_heat_capacity_MJ_per_m3_K": 2.73, "heat_carriers": {"median_free_path_nm": 13, "median_speed_km_per_s": 3.6, "median_lifetime_ps": 3.3, "percent_of_heat_capacity_that_carries_half_the_heat": 1.5}, "heat_carriers_along_the_best_direction": {"median_speed_km_per_s": 3.1, "median_lifetime_ps": 3.2, "percent_of_heat_capacity_that_carries_half_the_heat": 1.2}, "heat_carriers_along_the_worst_direction": {"median_speed_km_per_s": 2.5, "median_lifetime_ps": 3.4, "percent_of_heat_capacity_that_carries_half_the_heat": 0.76}, "frequency_below_which_heat_is_carried_cm-1": {"50%": 101, "90%": 294}, "percent_of_heat_by_frequency_cm-1": {"0 to 50": 19, "50 to 100": 31, "100 to 150": 25, "150 to 200": 6, "200 to 250": 6, "250 to 300": 5, "300 to 350": 4, "over 350": 5}, "percent_of_heat_by_branch": {"1": 17, "2": 21, "3": 25, "4": 7, "5": 3, "6": 1, "7 to 66": 25}, "modes_that_carry_the_most_heat": [{"branch": 3, "at": "q = (0, 0, 1/5)", "equivalent_wavevectors": 2, "frequency_cm-1": 49, "speed_km_per_s": 7.9, "lifetime_ps": 27, "percent_of_heat": 4.9}, {"branch": 3, "at": "q = (1/5, 0, 0)", "equivalent_wavevectors": 6, "frequency_cm-1": 56, "speed_km_per_s": 6.5, "lifetime_ps": 7.7, "percent_of_heat": 3.9}, {"branch": 3, "at": "q = (0, 1/5, 1/5)", "equivalent_wavevectors": 6, "frequency_cm-1": 69, "speed_km_per_s": 6.6, "lifetime_ps": 6.8, "percent_of_heat": 2.8}, {"branch": 2, "at": "q = (1/5, 0, 0)", "equivalent_wavevectors": 6, "frequency_cm-1": 32, "speed_km_per_s": 3.8, "lifetime_ps": 14, "percent_of_heat": 2.4}, {"branch": 3, "at": "q = (1/5, 0, 1/5)", "equivalent_wavevectors": 6, "frequency_cm-1": 74, "speed_km_per_s": 6.7, "lifetime_ps": 5.7, "percent_of_heat": 2.4}, {"branch": 1, "at": "q = (1/5, 0, 0)", "equivalent_wavevectors": 6, "frequency_cm-1": 30, "speed_km_per_s": 3.7, "lifetime_ps": 13, "percent_of_heat": 2.1}, {"branch": 2, "at": "q = (1/5, 0, 1/5)", "equivalent_wavevectors": 6, "frequency_cm-1": 43, "speed_km_per_s": 4.2, "lifetime_ps": 11, "percent_of_heat": 1.9}, {"branch": 2, "at": "q = (0, 1/5, 1/5)", "equivalent_wavevectors": 6, "frequency_cm-1": 44, "speed_km_per_s": 4.3, "lifetime_ps": 10, "percent_of_heat": 1.8}], "heat_capacity_weighted_anharmonic_linewidth_percent_of_frequency": 2.2, "cubic_forces_at_classical_thermal_displacements_percent_of_harmonic": 14, "four_phonon_percent_of_heat_carrying_phonons_scattering": 11, "tunnelling_percent_of_conductivity": 15}, "ground_state": {"method": "r²SCAN", "program": "dft", "energy_above_hull_meV_per_atom": 0, "magnetic_order": "none"}, "notes_on_the_results": {"notes": ["The conductivity would be 12% higher without four-phonon scattering, and unchanged in the relaxation-time approximation.", "Our own correction for the longest sound waves, which phono3py's mesh samples poorly, gives 9% of the conductivity.", "The grains' walls are taken to scatter every phonon. The conductivity in grains includes 0.74 W/(m K) of tunnelling, which was calculated again with the walls' scattering added to the modes' widths. The values by axis within one grain include tunnelling.", "Tunnelling isn't calculated again for the mean values without four-phonon scattering and with one isotope of each element, but is held at 0.74 W/(m K).", "By the fitted force constants, the lowest optical mode at Γ is 146 cm⁻¹, moving the atoms mostly perpendicular to c, with 57% of its kinetic energy on Ca, 21% on Sc and 21% on O; and the lowest mode of the waves that double the cell, at q = (1/2, 0, 1/2), is 84 cm⁻¹, moving the atoms mostly perpendicular to c, with 31% of its kinetic energy on O, 27% on Ca, 27% on Rh and 14% on Sc. A mode can be low because its atoms are heavy, so these shares needn't show which atom is held most loosely.", "A separate calculation of its harmonic spectrum, by frozen waves, found no imaginary mode at its own wavevectors."]}, "run_times": {"this_property": ["Drawing of randomly displaced supercells: 2 s on 4 vCPUs (AMD EPYC).", "r²SCAN single point, 62 runs: from 10 s (88 atoms, 4 k-points) to 38 s (110 atoms, 4 k-points) on 16 vCPUs, summing to 17 min.", "r²SCAN single point, 6 runs (66 atoms, 4 k-points): 17 to 20 s each on 4 vCPUs (AMD EPYC), summing to 1.8 min.", "r²SCAN DFPT permittivity and Born charges with their ground state (22 atoms, 54 k-points, further k-points of its own for the field's response): 17 s on 16 vCPUs (AMD EPYC).", "phono3py and FourPhonon, phonon Boltzmann transport with three-phonon scattering and randomly sampled four-phonon processes, after a fit of force constants to given forces (22 atoms, 375 three-phonon q-points): 6.1 min on 16 vCPUs (AMD EPYC).", "Together these used 6.4 vCPU-hours."]}}